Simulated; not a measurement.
{"formula": "Zr3Mn2Ni", "space_group": "P4/mmm", "property": "Bader charges", "method": {"name": "r²SCAN, with Bader's analysis of the density", "program": "our DFT code", "known_error": "In our tests on over 100 crystals, our DFT code's and VASP's mean charges of an element differed by 0.01 e in the median, and by about 0.3 e at most, in perchlorates, where our DFT code's match a calculation with all the electrons."}, "notes": ["Sites are numbered by element in the order of the structure's list, and are given only where an element's atoms differ by 0.05 e or more.", "A Bader charge is not an oxidation state: in a salt it's usually smaller, and in an alloy it also counts how the atoms share the space.", "Our own script averages the atoms' charges, and gives any maximum of the density on a bond between two like atoms of a non-metal or metalloid to those atoms.", "Electrons between the atoms, as in an electride, count as an atom's unless the density has a maximum there.", "The remaining notes are on the crystal's structure and ground state.", "r²SCAN can give a metal moments that are too large, or that the real one lacks, and can choose the wrong order.", "r²SCAN's large moments on Mn made several metals' volumes over 5% too large in our tests."], "caution": "The crystal's structure or ground state is in some doubt; see the notes after the results.", "structure": {"cell": {"a": 3.086, "c": 11.335}, "sites": [["Zr", "1a", 0, 0, 0], ["Zr", "2g", 0, 0, 0.3499], ["Mn", "2h", 0.5, 0.5, 0.1768], ["Ni", "1d", 0.5, 0.5, 0.5]], "relaxed_in": "r²SCAN", "starting_structure": "a guess, made by putting other elements into a known structure and scaling its cell"}, "values": {"mean_charges_e": {"Zr": 0.92, "Mn": -0.71, "Ni": -1.34}, "charges_of_unlike_sites_e": {"Zr1": 0.71, "Zr2": 1.03}, "mean_basin_volumes_Å3": {"Zr": 16.9, "Mn": 19.6, "Ni": 18.2}}, "ground_state": {"method": "r²SCAN", "program": "our DFT code", "energy_above_hull_meV_per_atom": 109, "magnetic_order": "antiferromagnetic", "kind_of_order_is_decided_in_this_method": false}, "notes_on_the_results": {"notes": ["The remaining notes are on the crystal's structure and ground state.", "The crystal's relaxation moved far from the starting structure.", "The magnetic order is undecided, since the lowest states are too close to rank with confidence."]}, "run_times": {"this_property": ["Our DFT code, r²SCAN single point with Bader charges (12 atoms, 484 k-points, spin-polarised): 33 s on 16 vCPUs (AMD EPYC)."]}}